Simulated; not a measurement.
{"material": "P-3m1 Ta₂C(10-10) on Fm-3m CaO(100)", "family": "metals on semiconductors and insulators", "design": {"substrate": "CaO", "film": "Ta2C", "fit": 1}, "method": "One abrupt interface between two stoichiometric slabs in vacuum, at 0 K, with the film strained to the substrate. Indices are on the axes of each space group's standard setting. Each crystal was relaxed beforehand in r²SCAN+rVV10 in VASP. The learned potential PET-MAD ranked its faces and endings, and with D3 chose the arrangement, and but for magnetic metals and some other magnets set the film's thinning and inner displacements and each slab's far face, which DFT holds as they are. r²SCAN+rVV10 in our DFT code (PAW, 480 eV, dipole correction) relaxed up to 6 Å on each side of the interface, and the same atoms of each slab alone, for up to three pairs of endings. The values are those of the pair with the highest work of separation less the cost of its two cuts, which is the potential's less what the bare slabs gain in DFT. Band edges are those of the unstrained bulk crystals in HSE06, plus any spin–orbit shift from r²SCAN in VASP, lined up by the atoms' potentials in each slab's middle, and followed to the interface along any field there.", "check_against_measurements": {"summary": "The barriers were compared with published measurements on 249 pairs, whatever face was measured and with a pair's two barriers related by its measured gap, and were 0.45 eV off for electrons and 0.53 for holes (root mean square), with the largest misses on wide gaps. Their differences between two substrates under one metal beat predicting none, though for electrons only narrowly without the gaps of over 5 eV, but those between two metals on one substrate didn't: they were 0.44 eV off against 0.38, though 70% of those measured at 0.2 eV or more had the right sign. The works were compared with those of 62 pairs, mostly from liquid drops on ceramics or glass and then raised by 28% (the median by which the solid metals' calculated surface energies exceed their liquids' measured surface tensions), and were 0.76 J/m² too high on average, most of all on nitrides, SiC and diamond, and their differences were worse than predicting none (1.04 against 0.54 J/m²). The dipole is unchecked. Where two metals' barriers were calculated to differ by 0.65 eV or more, the measured difference was typically a third of that, so a ranking of metals is the calculation's, and may not hold in real contacts. The 25 electron barriers that were calculated at 0.6 eV or less, with 1.5 eV or more for holes, were 0.5 eV too low on average. About a fifth of the library was added after this comparison: most of its magnets, ordered alloys and semimetals, every crystal of over 24 atoms, and those with Pr, Nd or a noble gas. Eleven electron barriers with those metals, seven of them Cr's, were then 0.77 eV off, or 0.43 without Cr on BN, which was 2.2 eV too low. Three more were stopped unfinished.", "properties": {"electron barrier": {"bar": "missed, with an error in a change of substrate of 0.63 eV, against a bar of 0.40 and 1.31 for predicting no change", "least_change_taken_as_resolved": "0.65 eV"}, "hole barrier": {"bar": "missed, with an error in a change of substrate of 0.80 eV, against a bar of 0.40 and 1.71 for predicting no change", "least_change_taken_as_resolved": "0.8 eV"}}, "failed": {"a barrier's change between two metals on one substrate": "an error of 0.44 eV, against a bar of 0.40 and 0.38 for predicting no change", "work of separation": "an error in a change of 1.04 J/m², against a bar of 0.45 and 0.54 for predicting no change"}}, "known_limit": "Against measurements of liquid metals on crystals with a gap, this method's works of separation did worse than predicting no change. They are those of ideal, clean faces, and can be many times the measured ones, above all on diamond, SiC and nitrides. Our DFT code often warns that a k-mesh, which is shifted off Γ, lacks the crystal's symmetry. For 107 bulk crystals with that warning, the HSE06 gaps were within 0.1 eV of VASP's. Its effect on the slabs is untested.", "warnings": ["Nothing tests how far the two crystals would react in time, or whether this interface could be grown. Other faces, endings or oxygen contents can give very different values."], "caution": "Some of these results are doubtful; see the notes after them.", "substrate": {"formula": "CaO", "space_group": "Fm-3m", "lattice_lengths_A": [4.793, 4.793, 4.793], "face": "(100)", "cells_in_the_ending": 1, "outer_planes_before_relaxing": "CaO, CaO at 2.4 Å", "on_the_relaxed_bare_face": "each element's outermost atom lies at a depth of 0.0 Å for Ca and 0.0 Å for O", "hse06_gap_eV": 5.31, "r2scan_rvv10_gap_without_spin_orbit_coupling_eV": 4.16, "spin_orbit_coupling_included": false, "bare_ionisation_energy_eV": 5.2, "bare_electron_affinity_eV": -0.12}, "film": {"formula": "Ta2C", "space_group": "P-3m1", "lattice_lengths_A": [3.103, 3.103, 4.935], "face": "(10-10)", "cells_in_the_ending": 1, "outer_planes_before_relaxing": "Ta, C at 0.9 Å, Ta at 1.8 Å, Ta at 2.7 Å", "on_the_relaxed_bare_face": "each element's outermost atom lies at a depth of 0.0 Å for Ta and 0.6 Å for C", "note": "The lattice lengths are the unstrained crystal's, and the bare levels the strained film's.", "bare_work_function_eV": 3.75}, "fit": "3 cells of Ta₂C(10-10) on 4 of CaO(100), with [0001] along [001], in 45.9 Å² and 109 atoms; the film is strained by +3.0% and −2.9% in the plane and +0.1% along its normal", "values": {"electron_barrier_eV": 0.65, "hole_barrier_eV": 4.67, "work_of_separation_J_per_m2": 1.29, "shortest_distance_across_A": 2.14, "interface_dipole_eV": 3.22}, "standard_errors": {"work_of_separation_J_per_m2": 0.06, "electron_barrier_eV": 0.35, "hole_barrier_eV": 0.35, "interface_dipole_eV": 0.12, "shortest_distance_across_A": 0.02}, "definitions": {"electron_barrier_eV": "The substrate's conduction edge less the Fermi level.", "hole_barrier_eV": "The Fermi level less the substrate's valence edge.", "work_of_separation_J_per_m2": "The energy to part the interface into two relaxed slabs, with the film still strained.", "shortest_distance_across_A": "The shortest distance between an atom of the substrate and one of the film.", "interface_dipole_eV": "How far joining raises the film's levels against the substrate's, from where a common vacuum level puts them.", "standard_errors": "Rough allowances for tied endings, a field in a slab, charge in r²SCAN's bands or a semimetal's gap on the k-mesh. They aren't statistical, and leave out the method's own error."}, "search": ["the learned potential PET-MAD, with D3's dispersion, relaxed 30 placings of 3 pairs of endings, and has a work of separation of 1.59 J/m² for this one", "CaO ends, before relaxing and in one cell of its face, in CaO, CaO at 2.4 Å", "Ta₂C ends, before relaxing and in one cell of its face, in Ta, C at 0.9 Å, Ta at 1.8 Å, Ta at 2.7 Å"], "other_endings": ["in the same DFT with Ta₂C ending in Ta, Ta at 0.9 Å, C at 1.8 Å, Ta at 2.7 Å, which ranks 0.03 J/m² behind: electron barrier 1.33 eV, hole barrier 3.98 eV, dipole +3.03 eV and work of separation 1.40 J/m², with a bare work function of 4.25 eV for Ta₂C and Ta–O nearest across (its joined cell's furthest atom, of Ta, moved 0.48 Å)", "in the same DFT with Ta₂C ending in C, Ta at 0.9 Å, Ta at 1.8 Å, C at 2.7 Å, which ranks 0.32 J/m² behind: electron barrier 2.84 eV, hole barrier 2.47 eV, dipole +2.53 eV and work of separation 1.12 J/m², with a bare work function of 5.25 eV for Ta₂C and Ta–O nearest across (its joined cell's furthest atom, of O, moved 0.82 Å)", "another pair of endings ties with the first, in this ranking or in the potential's alone, so its values could have come first"], "bonding": "shortest distance across 2.14 Å (Ta–O, the film's atom first); contacts within 1.17 times their covalent radii and 0.7 Å of both atoms' shortest: Ta–O 6.5 per nm² at 2.14–2.27 Å, Ta–Ca 4.4 per nm² at 2.74–2.88 Å, C–Ca 4.4 per nm² at 2.78–2.84 Å", "structure": {"cell_A": [[3.389, 3.389, 0.0], [-6.778, 6.778, 0.0], [0.0, 0.0, 44.8]], "symbols": "Ca O Ca O Ca O Ca O Ca O Ca O Ca O Ca O Ca O Ca O Ca O Ca O Ca O Ca O Ca O Ca O Ca O Ca O Ca O Ca O Ca O Ca O Ca O Ca O Ca O Ca O Ca O Ca O Ca O Ca O Ca O Ca O Ta C Ta Ta C Ta Ta C Ta Ta C Ta Ta C Ta Ta C Ta Ta C Ta Ta C Ta Ta C Ta Ta C Ta Ta C Ta Ta C Ta Ta C Ta Ta C Ta Ta C Ta", "substrate_atoms": 64, "positions_from_the_learned_potential_A": [[-1.69, 5.08, 6.79], [-0.0, 6.78, 6.82], [0.0, 6.78, 9.16], [-1.7, 5.08, 9.17], [-1.69, 5.08, 11.55], [-3.39, 3.39, 11.55], [-3.39, 3.39, 13.95], [-1.69, 5.08, 13.95], [-1.69, 5.08, 16.34], [-3.39, 3.39, 16.34], [-3.39, 3.39, 18.74], [-1.69, 5.08, 18.74], [-1.69, 5.1, 21.09], [-3.41, 3.44, 21.22], [-3.19, 3.36, 23.69], [-1.54, 5.06, 23.82], [-1.69, 8.47, 6.79], [-3.39, 6.78, 6.82], [-3.39, 6.78, 9.16], [-1.7, 8.47, 9.17], [-5.08, 5.08, 11.55], [-3.39, 6.78, 11.55], [-3.39, 6.78, 13.95], [-5.08, 5.08, 13.95], [-5.08, 5.08, 16.34], [-3.39, 6.78, 16.34], [-3.39, 6.78, 18.74], [-5.08, 5.08, 18.74], [-1.76, 8.42, 21.17], [-3.44, 6.73, 21.24], [-3.56, 6.48, 23.56], [-1.95, 8.27, 23.7], [-5.08, 8.47, 6.79], [-3.39, 10.16, 6.82], [-3.39, 10.17, 9.16], [1.69, 1.69, 9.17], [1.69, 1.69, 11.55], [-6.78, 6.78, 11.55], [-3.39, 10.17, 13.95], [1.69, 1.69, 13.95], [-5.08, 8.47, 16.34], [-6.78, 6.78, 16.34], [-3.39, 10.17, 18.74], [1.69, 1.69, 18.74], [-5.06, 8.48, 21.1], [-6.73, 6.77, 21.22], [0.0, 0.22, 23.71], [1.65, 1.93, 23.89], [1.7, 5.08, 6.79], [-0.0, 3.39, 6.82], [0.0, 3.39, 9.16], [1.69, 5.08, 9.17], [1.69, 5.08, 11.55], [0.0, 3.39, 11.55], [0.0, 3.39, 13.95], [1.69, 5.08, 13.95], [-1.69, 1.69, 16.34], [0.0, 3.39, 16.34], [0.0, 3.39, 18.74], [1.69, 5.08, 18.74], [-1.67, 1.71, 21.04], [0.02, 3.41, 21.05], [0.02, 3.44, 23.31], [-1.64, 1.75, 23.23], [0.06, 1.31, 38.01], [-3.04, 9.51, 37.4], [1.76, 3.01, 36.49], [-5.59, 6.97, 35.47], [2.56, 3.82, 34.65], [0.58, 4.1, 33.76], [0.04, 1.29, 32.84], [-3.09, 9.48, 31.94], [1.7, 2.98, 31.04], [-5.62, 6.96, 30.11], [2.55, 3.81, 29.25], [0.51, 4.04, 28.45], [-0.12, 1.26, 27.4], [-3.15, 9.58, 26.45], [1.59, 2.78, 25.88], [-2.2, 3.57, 38.01], [1.48, 5.0, 37.4], [-0.5, 5.27, 36.49], [-1.07, 2.45, 35.47], [0.3, 6.08, 34.65], [-1.68, 6.36, 33.76], [-2.22, 3.55, 32.84], [1.43, 4.96, 31.94], [-0.56, 5.24, 31.04], [-1.11, 2.42, 30.14], [0.28, 6.08, 29.25], [-1.71, 6.38, 28.37], [-2.27, 3.41, 27.4], [1.25, 4.78, 26.49], [-0.77, 5.11, 25.87], [-4.46, 5.83, 38.01], [-0.78, 7.26, 37.4], [-2.76, 7.53, 36.49], [-3.33, 4.71, 35.47], [-1.96, 8.34, 34.65], [-3.94, 8.62, 33.76], [-4.48, 5.81, 32.84], [-0.83, 7.22, 31.94], [-2.82, 7.49, 31.04], [-3.35, 4.69, 30.11], [-1.93, 8.38, 29.22], [-3.93, 8.61, 28.36], [-4.45, 5.85, 27.37], [-0.74, 7.15, 26.46], [-2.5, 7.8, 25.7]], "relaxed_positions_A": [[-1.69, 5.08, 6.79], [-0.0, 6.78, 6.82], [0.0, 6.78, 9.16], [-1.7, 5.08, 9.17], [-1.69, 5.08, 11.55], [-3.39, 3.39, 11.55], [-3.39, 3.39, 13.95], [-1.69, 5.08, 13.95], [-1.69, 5.08, 16.34], [-3.39, 3.39, 16.34], [-3.39, 3.39, 18.74], [-1.69, 5.08, 18.74], [-1.68, 5.1, 21.13], [-3.41, 3.44, 21.17], [-3.2, 3.37, 23.72], [-1.58, 5.08, 23.74], [-1.69, 8.47, 6.79], [-3.39, 6.78, 6.82], [-3.39, 6.78, 9.16], [-1.7, 8.47, 9.17], [-5.08, 5.08, 11.55], [-3.39, 6.78, 11.55], [-3.39, 6.78, 13.95], [-5.08, 5.08, 13.95], [-5.08, 5.08, 16.34], [-3.39, 6.78, 16.34], [-3.39, 6.78, 18.74], [-5.08, 5.08, 18.74], [-1.76, 8.42, 21.17], [-3.45, 6.73, 21.19], [-3.58, 6.51, 23.51], [-1.95, 8.27, 23.63], [-5.08, 8.47, 6.79], [-3.39, 10.16, 6.82], [-3.39, 10.17, 9.16], [1.69, 1.69, 9.17], [1.69, 1.69, 11.55], [-6.78, 6.78, 11.55], [-3.39, 10.17, 13.95], [1.69, 1.69, 13.95], [-5.08, 8.47, 16.34], [-6.78, 6.78, 16.34], [-3.39, 10.17, 18.74], [1.69, 1.69, 18.74], [-5.07, 8.49, 21.14], [-6.73, 6.78, 21.17], [0.01, 0.22, 23.73], [1.69, 1.88, 23.83], [1.7, 5.08, 6.79], [-0.0, 3.39, 6.82], [0.0, 3.39, 9.16], [1.69, 5.08, 9.17], [1.69, 5.08, 11.55], [0.0, 3.39, 11.55], [0.0, 3.39, 13.95], [1.69, 5.08, 13.95], [-1.69, 1.69, 16.34], [0.0, 3.39, 16.34], [0.0, 3.39, 18.74], [1.69, 5.08, 18.74], [-1.68, 1.71, 21.06], [0.02, 3.41, 21.05], [0.01, 3.43, 23.33], [-1.64, 1.75, 23.23], [0.06, 1.29, 37.99], [-3.04, 9.49, 37.38], [1.76, 2.99, 36.47], [-5.59, 6.94, 35.46], [2.56, 3.8, 34.63], [0.58, 4.08, 33.74], [0.04, 1.27, 32.82], [-3.09, 9.46, 31.92], [1.69, 2.95, 31.02], [-5.62, 6.94, 30.09], [2.55, 3.8, 29.24], [0.51, 4.02, 28.43], [-0.11, 1.28, 27.4], [-3.09, 9.62, 26.39], [1.6, 2.76, 25.87], [-2.2, 3.55, 37.99], [1.48, 4.97, 37.38], [-0.5, 5.25, 36.47], [-1.07, 2.43, 35.46], [0.3, 6.06, 34.63], [-1.68, 6.34, 33.74], [-2.22, 3.53, 32.82], [1.43, 4.94, 31.92], [-0.56, 5.21, 31.02], [-1.11, 2.4, 30.14], [0.28, 6.06, 29.24], [-1.69, 6.36, 28.32], [-2.24, 3.4, 27.4], [1.26, 4.78, 26.51], [-0.76, 5.08, 25.86], [-4.46, 5.81, 37.99], [-0.78, 7.23, 37.38], [-2.76, 7.51, 36.47], [-3.33, 4.69, 35.46], [-1.96, 8.32, 34.63], [-3.94, 8.6, 33.74], [-4.48, 5.79, 32.82], [-0.83, 7.2, 31.92], [-2.82, 7.47, 31.02], [-3.35, 4.67, 30.09], [-1.92, 8.37, 29.19], [-3.93, 8.6, 28.32], [-4.42, 5.85, 27.37], [-0.69, 7.18, 26.39], [-2.48, 7.82, 25.65]], "largest_force_eV_per_A": 0.035}, "notes_on_the_results": {"warnings": ["The slab of CaO carries a field, by which its levels are put 0.44 eV lower at the interface than in its middle. The values are less sure for that."]}, "run_times": ["structure search with the learned potential PET-MAD and D3 (109 atoms): 155 s on 16 vCPUs (AMD EPYC).", "r²SCAN+rVV10 potentials and edges of a bulk crystal in our DFT code (2 atoms): 4 s on 16 vCPUs (AMD EPYC).", "HSE06 band edges of a bulk crystal in our DFT code (2 atoms): 9 s on 16 vCPUs (AMD EPYC).", "r²SCAN+rVV10 relaxation of a slab in our DFT code (109 atoms): 2,605 s on 16 vCPUs (AMD EPYC).", "r²SCAN+rVV10 single point of a slab in our DFT code (109 atoms): 1,796 s on 16 vCPUs (AMD EPYC).", "r²SCAN+rVV10 relaxation of a slab in our DFT code, 5 runs (45 to 109 atoms): 39 to 725 s each on 16 vCPUs (AMD EPYC, Intel Xeon).", "r²SCAN+rVV10 single point of a slab in our DFT code, 6 runs (45 to 109 atoms): 36 to 455 s each on 16 vCPUs (AMD EPYC).", "r²SCAN+rVV10 relaxation of a slab in our DFT code (109 atoms): 700 s on 16 vCPUs (AMD EPYC)."]}